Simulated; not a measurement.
{"film": "amorphous In–Zn oxide (In:Zn = 2:1)", "defect": "one added O", "series": "Added O atoms in amorphous In–Zn oxide (In:Zn = 2:1), from site to site", "method": "Plane-wave PAW DFT in our DFT code, at the one k-point (¼, ¼, ¼) and at the film's own fixed lattice. r²SCAN found the structures, with the middle of a smooth cutoff at 330 eV in the searches and then at 540 eV. HSE06, DD-PBE0 and HISS are single points at those structures, at 510 eV. DD-PBE0 has 1/ε∞ = 0.246 of exact exchange, by the film's calculated ε∞, and HISS is a double range-separated hybrid. An even number of electrons was relaxed without spin, and then tested for a lower magnetic state in r²SCAN, but in the hybrids only at a peroxide's saddles with a narrow gap. \"HSE06, relaxed\" is no single point, but has each structure converged again in HSE06. At each charge DFT relaxed starting structures about the site. Where a first round of those gave a form of the wanted sort, with an even number of electrons, a learned potential proposed more. The lowest form of that sort was taken, which needn't be the lowest in the cell. Where hops were searched, it then settled, step by step, into any lower minimum that it reaches with its charge kept, either over less than 0.2 eV or, if that minimum is no hop away, by a way no higher than its lowest hop. The film wasn't annealed about it. At −2 the added O is an oxide ion like the rest, and is taken to be the one that is left over when all O are matched to the perfect film's sites by the least movement. At 0 two O are bonded, as a peroxide. The first starts lay within about 3.5 Å of the chosen O, and were followed wherever they relaxed to. The charge −1, which has one hole within 4.2 Å of the added O, was searched from their forms. A single hole counts as trapped if two atoms have at least 0.45 of its spin in r²SCAN, by Hirshfeld's moments. r²SCAN tends to spread a hole, and to distort the film too little about it. It may find none where a hybrid would, and the hybrids' single points may bind one too weakly. That, or a missed form, would make the correlation energy U too low. So a hole was also relaxed in HSE06 directly, with the metals pushed back from one O near the defect, and the spin set there. It began from r²SCAN's lowest minimum, or from the form with no hole, and r²SCAN's starts may include its result. In \"HSE06, relaxed\", levels and comparisons between sites take the lower of the two forms, unless that hole went over 4.2 Å away. Where it's over 0.1 eV the lower, those comparisons leave out the other methods' values that involve this charge, as a film's means always do. They leave out those values in every method where HSE06's hole didn't stay at the defect, and r²SCAN's lies over 0.2 eV above one that spread or went elsewhere. A hop moves the defect by over 1.5 Å, or changes which anions are bonded to each other. It keeps its charge all the way, and in r²SCAN has a barrier back of at least 0.15 eV. Ways on which the charge leaves for a band weren't aimed at, and don't count. An oxide ion often moves by pushing on the next, so any O within 3 Å of it may make that move. But where the spare's own place moves no more than 1.5 Å, it's called a rearrangement, and isn't ranked among the ion's hops. A peroxide's paths were searched without spin, so a lower one on which its two holes part would be missed. A hop's barrier is r²SCAN's highest saddle over the start, with no zero-point energy or correction for images. Where it has several, those within 0.1 eV of that one were tested too, and some lower ones, as where its prefactor is large. So was every saddle at which a peroxide's bond is over 1.6 Å long, or shared with a third O, as the hybrids raise those. Its rate adds the waiting time over any of them that lengthens the wait by a quarter or more in some method. An untested one may still be the slowest. A rate is along that one way, and counts no time in any minimum but the start. A hop's end may fall further. A single hop may be undone, so these aren't the activation energies of diffusion. Climbing-image nudged elastic bands (NEBs) ran towards the likeliest neighbouring minima. A saddle was sought at each hump, and any that converged was relaxed down both sides, until saddles, or NEBs with no hump, joined the two ends, or a few rounds had run. The lowest hops found are given, with each sort of end in turn. Rates are from harmonic transition-state theory with quantum modes and no thermal expansion, times Skodje and Truhlar's tunnelling factor for a parabolic barrier. A prefactor is one saddle's rate divided by exp(−barrier/kT), so it includes the zero-point energy, which the barrier leaves out. Every method's rate has r²SCAN's prefactor, in which any other mode within 15 cm⁻¹ of zero counts as 15. The modes are the whole cell's, at the lower cutoff. Structures and charges are r²SCAN's. A way that was still unjoined after a few rounds of NEBs was dropped, unless those put it under every joined hop, in which case more were run. In, Ga and Zn count as bonded to O, F or N within 2.65, 2.35 and 2.5 Å, and to Cl within 0.35 more. Two anions are bonded within 2.1 Å, or 2.3 with Cl. A metal's count of O leaves out an added O₂. Its bond to O is broken or made if it passes that length by 0.15 Å on both sides.", "film's_making": "The film is modelled by 8 cubic, periodic and stoichiometric cells of 168 atoms, with no surface and no hydrogen of their own. A learned potential cooled each from a melt, at 30 K/ps from 1,900 to 700 K, at no pressure. Most compositions were cooled more slowly, but those like this one then tend to crystallise. r²SCAN relaxed the cells to zero pressure, though a cube keeps a shear stress of about 1 GPa, and aged them: it put a vacancy (neutral, and +2) or a proton at each O, or a hydride beside each metal atom, relaxed, undid that and relaxed again, and kept any form that was over 0.04 eV lower with no O–O or metal–metal bond. A wider search can still find lower ones. A sputtered or ALD film isn't made so, and its structure may differ.", "known_errors": "At 14 sites of seven such defects in two compositions, r²SCAN's search was repeated with about twice the starts and paths. Two, of F and Cl in an O's place, found lower starts and hadn't ended. Of the others' 14 lowest barriers, eight stayed within 0.05 eV, and six fell, by 3 to 23%, so a lower hop is often missed. Converged again in cells four times as large, in r²SCAN at the lower cutoff, 13 barriers moved by 0.06 eV (root mean square; 4% of their mean), and one of them by about 20%. Another, which moves 26 atoms, didn't converge there. At the same structures, 94 r²SCAN barriers, none of them O₂'s, differed in VASP by 0.05 eV (root mean square; 4% of their mean), and the oxide ion's by 9%. Against the RPA at the same structures, 131 barriers of F, Cl, N₂ and the oxide ion differed by 8% in r²SCAN, 4% in HSE06, 5% in DD-PBE0 and 14% in HISS (root mean squares, over their mean of 1.3 eV). But 31 of a peroxide were on average 5% under the RPA's in r²SCAN, and 28% over it in HSE06, 33% in DD-PBE0 and 55% in HISS. These defects' prefactors weren't tested, and nor was the harmonic approximation.", "lab_check": "We know of no measured barrier or rate that is surely this defect's, so these values are unchecked.", "cell": {"atoms": "In48 Zn24 O96", "side_Å": 13.0, "film's_density_g/cm³": 6.48}, "site": "cell 2, site 93, an O that was chosen at random, apart from its cell's others", "charges": [{"charge": "−2", "start": {"it_is": "an oxide ion", "its_anions": [{"atom": "O", "its_metals_(and_how_many_O_each_has)": "In at 2.05 Å (5 O), In at 2.10 Å (6 O), In at 2.20 Å (6 O)", "Bader_charge_e": -1.25}]}, "other_charges'_lowest_forms,_with_electrons_at_the_conduction_edge": {"0": {"away_Å": 6.2, "over_this_start,_with_that_move_but_no_barrier_eV": {"r²SCAN": 0.55, "HSE06": 0.63, "DD-PBE0": 1.21, "HISS": 1.37}}, "−1": {"away_Å": 0.2, "over_this_start,_with_that_move_but_no_barrier_eV": {"r²SCAN": 0.24, "HSE06": 0.51, "DD-PBE0": 0.8, "HISS": 0.99}}}, "search": "22 relaxations at neighbouring places, 22 NEBs and 19 saddles, some of which may be the same", "hops": [{"hop": "the spare oxide ion moves on", "the_spare's_place_moves,_whichever_O_takes_it,_by_Å": 4.46, "saddles_on_the_way": 1, "film's_change": {"furthest_move": "O by 1.88 Å", "move_over_0.5_Å": "5 O", "bonds_broken": "4 In–O", "bonds_made": "2 In–O and 2 Zn–O"}, "saddle": {"its_unstable_mode_moves_most": "O", "moving_O's_metals": "In at 2.02 Å (5 O), In at 2.12 Å (5 O)", "atoms_within_3.5_Å_of_the_moving_O_xyz": "O 0.00 0.00 0.00; In 1.41 1.45 0.02; In 0.51 -1.77 1.05; Zn -1.96 0.60 1.49; O -0.47 -0.49 2.51; O 0.46 1.88 -2.01; O -0.82 -1.35 -2.41; O 2.50 -1.38 0.46; Zn -0.19 0.28 -3.03; O -3.05 -0.49 0.28; O -1.83 2.39 0.75; In -1.33 2.61 -1.22; In 2.42 -1.29 -1.63; In -2.31 -1.92 -1.14; O -0.80 -3.14 0.03; O 3.02 0.84 -1.17; O 2.35 1.42 2.08", "imaginary_wavenumber_cm⁻¹": 88}, "end": {"it_is": "an oxide ion", "its_anions": [{"atom": "O", "its_metals_(and_how_many_O_each_has)": "Zn at 1.94 Å (5 O), Zn at 2.00 Å (5 O), In at 2.14 Å (6 O), In at 2.15 Å (5 O)", "Bader_charge_e": -1.28}]}, "end_over_the_start_eV": {"r²SCAN": 0.9, "HSE06": 0.86, "DD-PBE0": 0.86, "HISS": 0.88}, "barrier_eV": {"r²SCAN": 1.1, "HSE06": 1.13, "DD-PBE0": 1.13, "HISS": 1.24}, "barrier's_range_across_methods": {"eV": 0.13, "percent_of_their_mean": 12}, "zero-point_change_eV": -0.03, "rates": {"100 °C": {"prefactor_THz": 73.0, "log10_of_the_rate_per_second": {"r²SCAN": -1.0, "HSE06": -1.4, "DD-PBE0": -1.4, "HISS": -2.8}, "range_in_decades": 1.8}, "250 °C": {"prefactor_THz": 68.0, "log10_of_the_rate_per_second": {"r²SCAN": 3.2, "HSE06": 3.0, "DD-PBE0": 3.0, "HISS": 1.9}, "range_in_decades": 1.3}, "400 °C": {"prefactor_THz": 67.0, "log10_of_the_rate_per_second": {"r²SCAN": 5.6, "HSE06": 5.4, "DD-PBE0": 5.4, "HISS": 4.6}, "range_in_decades": 1.0}}, "notes": ["At the end, in r²SCAN, the highest filled level lies over the conduction edge or within 0.3 eV of it, so in a larger cell the band may take its electrons.", "At the end, relaxing in HSE06 led to another structure, with a move of 1.3 Å, so that has no value."]}, {"hop": "the spare oxide ion moves on", "the_spare's_place_moves,_whichever_O_takes_it,_by_Å": 4.69, "saddles_on_the_way": 3, "film's_change": {"furthest_move": "O by 2.67 Å", "move_over_0.5_Å": "10 O, 3 In and 1 Zn", "bonds_broken": "7 In–O and 2 Zn–O", "bonds_made": "9 In–O and 4 Zn–O"}, "saddle": {"its_unstable_mode_moves_most": "O", "moving_O's_metals": "In at 2.02 Å (5 O), In at 2.05 Å (6 O)", "atoms_within_3.5_Å_of_the_moving_O_xyz": "O 0.00 0.00 0.00; In -1.80 0.92 -0.15; In 0.15 -0.12 2.04; O 2.45 1.07 0.26; O -2.13 -0.48 1.58; O -0.67 2.36 -1.29; O 1.70 -1.89 -1.20; In 1.03 2.62 0.25; O -0.18 2.10 1.99; In -1.56 -2.46 0.57; O 0.16 -2.37 1.85; O -1.36 -2.52 -1.53; Zn 1.60 -2.83 0.46; In 0.40 -1.97 -2.75; O -3.16 -0.14 -1.32", "imaginary_wavenumber_cm⁻¹": 116}, "end": {"it_is": "an oxide ion", "its_anions": [{"atom": "O", "its_metals_(and_how_many_O_each_has)": "Zn at 2.03 Å (5 O), In at 2.14 Å (6 O), In at 2.19 Å (5 O), In at 2.21 Å (6 O)", "Bader_charge_e": -1.3}]}, "end_over_the_start_eV": {"r²SCAN": 0.39, "HSE06": 0.5, "DD-PBE0": 0.5, "HISS": 0.78}, "barrier_eV": {"r²SCAN": 1.12, "HSE06": 1.22, "DD-PBE0": 1.22, "HISS": 1.5}, "barrier's_range_across_methods": {"eV": 0.38, "percent_of_their_mean": 30}, "zero-point_change_eV": -0.08, "other_saddles_that_slow_it": [{"over_r²SCAN's_highest_eV": {"r²SCAN": -0.04, "HSE06": -0.13, "DD-PBE0": -0.13, "HISS": -0.32}, "imaginary_wavenumber_cm⁻¹": 125, "zero-point_change_eV": -0.03, "prefactor_THz": {"100 °C": 34.0, "250 °C": 32.0, "400 °C": 32.0}}, {"over_r²SCAN's_highest_eV": {"r²SCAN": -0.12, "HSE06": -0.22, "DD-PBE0": -0.22, "HISS": -0.39}, "imaginary_wavenumber_cm⁻¹": 67, "zero-point_change_eV": -0.04, "prefactor_THz": {"100 °C": 18.0, "250 °C": 16.0, "400 °C": 15.0}}], "rates": {"100 °C": {"prefactor_THz": 74.0, "log10_of_the_rate_per_second": {"HSE06": -2.6, "DD-PBE0": -2.6, "HISS": -6.4}, "range_in_decades": 3.8}, "250 °C": {"prefactor_THz": 55.0, "log10_of_the_rate_per_second": {"HSE06": 1.9, "DD-PBE0": 2.0, "HISS": -0.7}, "range_in_decades": 2.7}, "400 °C": {"prefactor_THz": 48.0, "log10_of_the_rate_per_second": {"HSE06": 4.5, "DD-PBE0": 4.5, "HISS": 2.4}, "range_in_decades": 2.0}}, "notes": ["At the saddle, in r²SCAN, the highest filled level lies over the conduction edge or within 0.3 eV of it, so in a larger cell the band may take its electrons.", "At the end, relaxing in HSE06 led to another structure, with a move of 0.9 Å, so that has no value.", "Its rates count the other saddles given too, while the barrier and the prefactor beside them are those of r²SCAN's highest alone. A height over it is from single points at both saddles, as the search left them, with spin tested only at a narrow gap.", "Much of the cell rearranges on the way, so its barrier and prefactor may depend strongly on the cell's size."]}], "barriers_of_the_other_hops_that_were_found,_in_r²SCAN_at_the_lower_cutoff_eV": [1.34, 1.35, 1.47, 1.8, 1.8], "notes": ["In r²SCAN, HSE06, DD-PBE0 and HISS, another charge's lowest form lies under the top of every hop that was found, so it may sooner change its charge. Doing so in place may take more.", "At the start, relaxing in HSE06 led to another structure, with a move of 0.8 Å, so that has no value."]}, {"charge": "0", "start": {"it_is": "a peroxide ion", "bonds": ["O–O at 1.447 Å"], "its_anions": [{"atom": "O", "its_metals_(and_how_many_O_each_has)": "In at 2.24 Å (6 O), In at 2.31 Å (6 O), In at 2.32 Å (6 O)", "Bader_charge_e": -0.72}, {"atom": "O", "its_metals_(and_how_many_O_each_has)": "In at 2.11 Å (5 O), In at 2.12 Å (6 O)", "Bader_charge_e": -0.71}]}, "other_charges'_lowest_forms,_with_electrons_at_the_conduction_edge": {"−1": {"away_Å": 6.0, "over_this_start,_with_that_move_but_no_barrier_eV": {"r²SCAN": -0.31, "HSE06": -0.12, "DD-PBE0": -0.41, "HISS": -0.38, "HSE06, relaxed": -0.25}}, "−2": {"away_Å": 6.2, "over_this_start,_with_that_move_but_no_barrier_eV": {"r²SCAN": -0.55, "HSE06": -0.63, "DD-PBE0": -1.21, "HISS": -1.37}}}, "search": "36 relaxations at neighbouring places, 37 NEBs and 42 saddles, some of which may be the same", "hops": [{"hop": "the O–O bond passes to another pair of O", "saddles_on_the_way": 3, "film's_change": {"furthest_move": "O by 2.92 Å", "move_over_0.5_Å": "4 O", "bonds_broken": "5 In–O", "bonds_made": "5 In–O"}, "saddle": {"its_unstable_mode_moves_most": "O", "bonds": ["O–O at 1.887 Å", "O–O at 2.023 Å"], "its_anions": [{"atom": "O", "its_metals_(and_how_many_O_each_has)": "Zn at 1.96 Å (4 O), Zn at 1.97 Å (4 O), In at 2.11 Å (6 O)", "Bader_charge_e": -0.98}, {"atom": "O", "its_metals_(and_how_many_O_each_has)": "In at 2.14 Å (5 O), In at 2.32 Å (6 O)", "Bader_charge_e": -0.69}, {"atom": "O", "its_metals_(and_how_many_O_each_has)": "In at 2.16 Å (5 O), In at 2.24 Å (6 O), In at 2.32 Å (6 O)", "Bader_charge_e": -1.11}], "moving_O's_metals": "In at 2.14 Å (5 O), In at 2.32 Å (6 O)", "atoms_within_3.5_Å_of_the_moving_O_xyz": "O 0.00 0.00 0.00; O -0.55 1.80 0.18; O 0.31 -2.00 0.05; In 1.38 0.20 1.63; In -0.99 1.13 -1.77; Zn -1.66 1.12 1.67; In 2.10 -0.80 -1.69; O -2.21 -0.79 -1.61; O 2.88 0.04 0.13; O -0.24 0.51 2.88; O -2.52 -0.61 1.47; In -1.24 -2.26 1.53; O 0.88 0.76 -2.81; In -1.01 -2.54 -1.68; Zn 0.53 3.22 0.98; O 0.62 -1.86 -2.89", "imaginary_wavenumber_cm⁻¹": 302}, "end": {"it_is": "a peroxide ion", "bonds": ["O–O at 1.507 Å"], "its_anions": [{"atom": "O", "its_metals_(and_how_many_O_each_has)": "Zn at 1.97 Å (4 O), Zn at 1.98 Å (4 O), In at 2.40 Å (6 O)", "Bader_charge_e": -0.71}, {"atom": "O", "its_metals_(and_how_many_O_each_has)": "In at 2.11 Å (6 O), In at 2.18 Å (6 O)", "Bader_charge_e": -0.73}]}, "end_over_the_start_eV": {"r²SCAN": 0.52, "HSE06": 0.56, "DD-PBE0": 0.56, "HISS": 0.6, "HSE06, relaxed": 0.56}, "barrier_eV": {"r²SCAN": 1.01, "HSE06": 1.41, "DD-PBE0": 1.42, "HISS": 1.73, "HSE06, relaxed": 1.42}, "barrier's_range_across_methods": {"eV": 0.73, "percent_of_their_mean": 52}, "zero-point_change_eV": -0.04, "rates": {"100 °C": {"prefactor_THz": 20.0, "log10_of_the_rate_per_second": {"r²SCAN": -0.3, "HSE06": -5.8, "DD-PBE0": -5.8, "HISS": -10.1, "HSE06, relaxed": -5.8}, "range_in_decades": 9.8}, "250 °C": {"prefactor_THz": 16.0, "log10_of_the_rate_per_second": {"r²SCAN": 3.5, "HSE06": -0.4, "DD-PBE0": -0.4, "HISS": -3.5, "HSE06, relaxed": -0.4}, "range_in_decades": 7.0}, "400 °C": {"prefactor_THz": 15.0, "log10_of_the_rate_per_second": {"r²SCAN": 5.6, "HSE06": 2.6, "DD-PBE0": 2.6, "HISS": 0.2, "HSE06, relaxed": 2.6}, "range_in_decades": 5.4}}}], "barriers_of_the_other_hops_that_were_found,_in_r²SCAN_at_the_lower_cutoff_eV": [1.16, 1.39, 1.51, 1.58, 1.59, 1.72, 1.74, 2.16], "notes": ["In r²SCAN, HSE06, DD-PBE0, HISS and relaxed HSE06, another charge's lowest form lies under the top of every hop that was found, so it may sooner change its charge in a film that has free electrons. Doing so in place may take more."]}], "note_on_the_runs": "A run of rough relaxations has up to four, with the time of all and the steps of the longest.", "run_times": ["rough r²SCAN relaxations of a search, in our DFT code, 23 runs (169 atoms): 289 to 1,704 s each on 4 vCPUs (AMD EPYC, Intel Xeon).", "rough r²SCAN bands, with their saddles and descents, in our DFT code, 59 runs (169 atoms): 132 to 6,904 s each on 4 vCPUs (AMD EPYC, Intel Xeon).", "r²SCAN saddle search and single point, in our DFT code, 3 runs (169 atoms): 379 to 591 s each on 8 vCPUs (AMD EPYC, Intel Xeon).", "single points in HSE06, DD-PBE0, HISS, with the search for lower states, in our DFT code, 6 runs (169 atoms): 37 to 52 s each on one H100.", "HSE06 saddle search and single point, in our DFT code, 3 runs (169 atoms): 30 to 44 s each on one H100.", "r²SCAN relaxation and single point, in our DFT code, 3 runs (169 atoms): 329 to 384 s each on 8 vCPUs (AMD EPYC, Intel Xeon).", "HSE06 relaxation and single point, in our DFT code, 3 runs (169 atoms): 22 to 36 s each on one H100.", "the whole cell's rough r²SCAN force constants, by finite differences, in our DFT code, 7 runs (169 atoms): 192 to 216 s each on one H100.", "single points in r²SCAN, HSE06, DD-PBE0, HISS, with the search for lower states, in our DFT code, 3 runs (169 atoms): 40 to 48 s each on one H100."]}